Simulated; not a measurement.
{"series": "Adsorption of the radicals CH3, NH2, OH and F on graphite(0001)", "what_changes": "the element", "about": "These values are gathered from the members' own records, and the series may have further members that aren't given here. A pair of members is compared in the methods that have both. The methods disagree on it if two put it in opposite orders, each by more than any stated margin, and it's otherwise too close to tell if one is within that margin. Signs are counted likewise. A percentage is null where the mean size is within the margin. Agreement between methods doesn't show that they're right.", "quantities": [{"quantity": "adsorption energy, in eV", "methods_and_checks": ["Plane-wave PAW DFT, with one adsorbate in a periodic slab's cell. A learned potential proposed the poses, r²SCAN+rVV10 relaxed the best, and the other functionals took its lowest structure, which they relaxed again on metals and left as it was elsewhere, so another form may be lower in them. Each value is for the lowest structure found in which the adsorbate stays whole, counted from the clean slab and the free adsorbate, and is negative for binding. A member that reacted in every start, or in effect in its lowest structure, is missing. Reactions weren't searched for and no barrier was calculated, so a member with no remark on a lower product may be only metastable too. Members can also differ in their cell, as each one's coverage shows, and unlike surfaces in their slab's thickness and in how fully they're ended."], "members": [{"member": "NH2", "note": "0.8 per nm²; no bond to the surface; its class is unchecked against measurements", "r²SCAN+rVV10": -0.16, "rev-vdW-DF2": -0.16, "RPBE-D3": -0.15}, {"member": "OH", "note": "0.8 per nm²; O bonded to the surface's C at 1.49 Å; its class is unchecked against measurements", "r²SCAN+rVV10": -0.59, "rev-vdW-DF2": -0.88, "RPBE-D3": -0.58}, {"member": "F", "note": "0.8 per nm²; F bonded to the surface's C at 1.52 Å; its class is unchecked against measurements", "r²SCAN+rVV10": -1.55, "rev-vdW-DF2": -1.9, "RPBE-D3": -1.53}], "agreement": {"margin": 0.05, "all methods": {"on_each_member's_sign": {"agree": 3, "disagree": 0}, "on_each_pair's_order": {"agree": 3, "disagree": 0}}, "rev-vdW-DF2 against r²SCAN+rVV10": {"on_each_member's_sign": {"agree": 3, "disagree": 0}, "on_each_pair's_order": {"agree": 3, "disagree": 0}, "mean_difference": -0.213, "mean_absolute_difference_as_percent_of_the_mean_size": 27.8, "mean_absolute_difference_in_changes_between_members_as_percent_of_their_mean_size": 25.2}, "RPBE-D3 against r²SCAN+rVV10": {"on_each_member's_sign": {"agree": 3, "disagree": 0}, "on_each_pair's_order": {"agree": 3, "disagree": 0}, "mean_difference": 0.0133, "mean_absolute_difference_as_percent_of_the_mean_size": 1.7, "mean_absolute_difference_in_changes_between_members_as_percent_of_their_mean_size": 0.7}}}]}